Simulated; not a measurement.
{"property": "nucleation of a metal on a surface: a small cluster, flat against heaped", "metal": "Mo", "atoms": 6, "substrate": "TiN(111), with a full layer of O in the places of the next N", "series": ["Mo clusters on TiN(111), with a full layer of O in the places of the next N, by the number of atoms", "Clusters of 6 atoms on TiN(111), with a full layer of O in the places of the next N, by the metal", "Clusters of 6 Mo atoms, by the substrate"], "slab": "The slab was cut from the bulk crystal, with 7 atomic layers, of which 4 are Ti. The lowest 3 are held at the bulk's places. A held layer of O covers its back. Its cell has 108 atoms. The full, ordered layer is an idealised ending.", "method": "Plane-wave PAW DFT, with a dipole correction, a 3×3 k-mesh and 0.15 eV of Gaussian smearing, from which the energies are extrapolated to none. r²SCAN+rVV10 (cutoff 570 eV) chose the structures. RPBE (510 eV) and PBEsol (510 eV) relaxed those again wherever they give a value, with no wider search. All are on r²SCAN+rVV10's lattice. In the DFT code each final energy had a search for lower electronic states with collinear spins, which doesn't try every magnetic order. There is no spin–orbit, zero-point or thermal term, and no vibrations were calculated. The free atom is in each method's lowest state, which needn't be the real atom's.", "search": "The learned potentials PET-MAD-S v1.6.0 and PET-OMat-S v1.0.0 (with D3) and a third one relaxed 490 random, grown and altered starts, and any that split or came within 4.3 Å of its periodic image was dropped. r²SCAN+rVV10 at 450 eV on a 2×2 k-mesh shifted off Γ began to relax 21 of their low structures, and went on with 6, of which 3 had the full settings. A potential also chose some of the relaxations' steps, but every structure here ends on DFT's own forces (at most 0.06 eV/Å, or 0.08 in the other relaxed methods).", "definitions": "A cluster is heaped if an atom sits on top of others, or stands over 1.2 Å above one and clearly further from the slab, so an upright one counts. Any other is called flat, and can be tilted, puckered or even three-dimensional. Either may be a saddle. One under which a bond of the slab has parted counts apart, as reacted. Reactions, alloying and defects weren't searched for. But for their difference, the energies are of the lower of flat and heaped, and a positive binding is a gain.", "known_errors": "This method missed our own marks against measurements. In r²SCAN+rVV10, dimers' binding on metals had a median error of 47% (0.09 eV; always guessing the measured median gives 34%), too strong in 6 of 14, with the right sign in 10 of 11 changes over 0.1 eV. Lone atoms' binding, nearly all on metals, had a median error of 26% (0.53 eV; always guessing the measured median gives 15%), too strong in 21 of 26, with the right sign in 48 of 62 changes over 0.1 eV. Whether the flat cluster of six is the lower gave the observed wetting in 50 of 59 pairs, and wrongly said 'wets' in 9 and 'does not wet' in 0, while guessing that metals alone are wetted gets 50. No nitride, silica or passivated face was among these. A search of twice the effort from another seed, on 25 random pairs of this sort, ended over 0.1 eV lower for 8 of 129 structures and as much higher for 1 (by at most 1.2 eV, or 11% of that one's binding against free atoms). It found 6 forms that the first hadn't, and missed 3. With a denser mesh (and a metal one layer thicker) or a wider sheet, the binding per atom of 12 clusters of four against free atoms moved by at most 0.09 eV (2%). Heaped less flat moved by at most 0.11 eV (10% of its mean size), but for one case whose new search missed the lowest heap, by 2.0 eV.", "doubts": ["Some of these results are doubtful; see the notes after them."], "energies_eV": {"heaped less flat, for the whole cluster (positive if flat is lower)": {"r²SCAN+rVV10": -0.12, "RPBE": -0.52, "PBEsol": -0.54}, "binding per atom, against lone adatoms": {"r²SCAN+rVV10": 0.91, "RPBE": 0.95, "PBEsol": 0.72}, "binding of the last atom, against a lone adatom": {"r²SCAN+rVV10": 1.41, "RPBE": 1.47, "PBEsol": 1.48}, "energy per atom over the bulk metal": {"r²SCAN+rVV10": 2.43, "RPBE": 2.19, "PBEsol": 2.41}, "binding per atom, against free atoms": {"r²SCAN+rVV10": 3.56, "RPBE": 3.46, "PBEsol": 4.71}, "binding against two clusters, of 4 and 2 atoms": {"r²SCAN+rVV10": 2.44, "RPBE": 2.71, "PBEsol": 2.86}, "binding against two clusters, of 3 and 3 atoms": {"r²SCAN+rVV10": 3.04, "RPBE": 2.61, "PBEsol": 3.33}}, "agreement_on_the_sign": {"heaped less flat, for the whole cluster (positive if flat is lower)": "all 3 methods agree", "binding per atom, against lone adatoms": "all 3 methods agree"}, "structures_in_r²SCAN+rVV10": {"surface_cell_ang": [[10.35, 0.0], [-5.17, 8.96]], "flat": {"shape": "planar", "raised_atoms": 0, "distances_between_neighbours_ang": [2.16, 2.17, 2.4, 2.41, 2.43, 2.5, 2.53, 2.74, 2.75], "each_atom's_nearest_in_the_slab_ang": ["O 2.04", "O 2.08", "O 2.05", "O 2.06", "O 2.05", "O 2.08"], "heights_over_the_clean_slab's_highest_atom_but_H_ang": [2.0, 2.16, 2.1, 2.07, 2.09, 2.14], "largest_move_of_a_slab_atom_but_H_ang": 0.18, "bader_charge_e": 2.53, "atoms'_Hirshfeld_moments_muB": [0.5, -0.3, 0.9, -1.1, 0.9, -0.3], "moment_of_the_cell_muB": 0.6, "work_function_eV": 4.32, "binding_within_the_cluster_lifted_off_and_frozen_eV": 13.02, "binding_of_that_frozen_cluster_to_the_slab_eV": 8.2, "distance_to_its_periodic_image_ang": 5.7, "atoms_from_its_middle_ang": ["Mo -0.01 0.64 -0.09", "Mo -2.31 1.35 0.06", "Mo -2.32 -0.82 0.01", "Mo 0.00 -1.75 -0.02", "Mo 2.34 -0.79 0.00", "Mo 2.30 1.37 0.05"], "nearest_slab_atoms_ang": ["O -0.01 0.47 -2.12", "O 2.66 -1.10 -2.00", "O -2.61 -1.11 -2.00", "O 0.01 -2.56 -1.92", "O 2.62 1.87 -1.95", "O -2.57 1.86 -1.94", "Ti 0.90 -1.09 -3.12", "Ti 0.90 1.94 -3.08", "O 0.02 3.39 -2.06", "Ti -1.74 0.41 -3.15"]}, "heaped": {"shape": "three-dimensional", "raised_atoms": 2, "distances_between_neighbours_ang": [2.18, 2.2, 2.2, 2.47, 2.47, 2.6, 2.6, 2.73, 2.82, 2.82, 2.84], "each_atom's_nearest_in_the_slab_ang": ["O 2.04", "O 2.04", "O 4.23", "O 3.68", "O 2.07, O 2.16", "O 2.07, O 2.16"], "heights_over_the_clean_slab's_highest_atom_but_H_ang": [2.04, 2.04, 4.06, 3.77, 1.63, 1.63], "largest_move_of_a_slab_atom_but_H_ang": 0.18, "bader_charge_e": 2.43, "atoms'_Hirshfeld_moments_muB": [-0.4, -0.4, 0.0, -0.1, 0.0, 0.0], "moment_of_the_cell_muB": -1.1, "work_function_eV": 3.45, "binding_within_the_cluster_lifted_off_and_frozen_eV": 13.43, "binding_of_that_frozen_cluster_to_the_slab_eV": 7.91, "distance_to_its_periodic_image_ang": 6.9, "atoms_from_its_middle_ang": ["Mo 0.95 1.37 -0.49", "Mo 0.95 -1.37 -0.49", "Mo 1.35 0.00 1.53", "Mo -0.81 0.00 1.24", "Mo -1.22 -1.42 -0.90", "Mo -1.22 1.42 -0.90"], "nearest_slab_atoms_ang": ["O 1.57 1.50 -2.42", "O 1.57 -1.50 -2.42", "O -1.24 0.00 -2.41", "O -1.20 3.00 -2.37", "O -1.20 -3.00 -2.37", "Ti -0.23 -1.52 -3.52", "Ti -0.23 1.52 -3.52", "O -3.67 1.50 -2.48", "O -3.67 -1.50 -2.48"]}}, "lone_adatom": {"binding_against_the_free_atom_eV": {"r²SCAN+rVV10": 2.65, "RPBE": 2.51, "PBEsol": 3.99}, "in_r²SCAN+rVV10": {"each_atom's_nearest_in_the_slab_ang": ["O 1.98, O 1.98, O 1.98"], "heights_over_the_clean_slab's_highest_atom_but_H_ang": [0.93], "largest_move_of_a_slab_atom_but_H_ang": 0.23, "bader_charge_e": 1.15, "atoms'_Hirshfeld_moments_muB": [0.0], "moment_of_the_cell_muB": 0.0, "work_function_eV": 4.38}}, "free_atom's_unpaired_electrons": {"r²SCAN+rVV10": 6.0, "RPBE": 6.0, "PBEsol": 6.0}, "bulk_metal_cohesive_energy_eV": {"r²SCAN+rVV10": 5.99, "RPBE": 5.65, "PBEsol": 7.12}, "clean_slab_in_r²SCAN+rVV10": {"work_function_eV": 5.64}, "other_runs": "Those of the lone adatom, the clean slab and the other references are in this pair's record of two atoms, and each smaller cluster's in its own.", "notes_on_the_results": {"doubts": ["The program questioned the state or energy of the flat cluster of 5 in r²SCAN+rVV10 (reoriented_spins)."]}, "run_times": ["relaxations with a learned potential, and not DFT, 5 runs (114 atoms): 1 to 13 s each on one shared H100.", "search for a cluster's structures on the learned potential PET-MAD-S v1.6.0 (114 atoms): 907 s on 8 vCPUs (AMD EPYC).", "search for a cluster's structures on the learned potential PET-OMat-S v1.0.0 (114 atoms): 620 s on 8 vCPUs (AMD EPYC).", "r²SCAN+rVV10 points of a first look at a cluster, in the DFT code, 9 runs (114 atoms): 140 to 719 s each on 16 vCPUs (AMD EPYC, Intel Xeon).", "r²SCAN+rVV10 points of a first look at a cluster (first steps chosen on PET-OMat-S v1.0.0, corrected to them), in the DFT code, 6 runs (114 atoms): 164 to 624 s each on 16 vCPUs (AMD EPYC).", "r²SCAN+rVV10 points of a first look at a cluster (first steps chosen on PET-MAD-S v1.6.0, corrected to them), in the DFT code, 6 runs (114 atoms): 154 to 384 s each on 16 vCPUs (AMD EPYC, Intel Xeon).", "r²SCAN+rVV10 points that relax a cluster (first steps chosen on PET-MAD-S v1.6.0, corrected to them), in the DFT code (114 atoms): 286 s on 16 vCPUs (AMD EPYC).", "r²SCAN+rVV10 points that relax a cluster, with the search for lower states (first steps chosen on PET-MAD-S v1.6.0, corrected to them), in the DFT code (114 atoms): 1,009 s on 32 vCPUs (AMD EPYC).", "r²SCAN+rVV10 points that relax a cluster, with the search for lower states, in the DFT code, 2 runs (114 atoms): 1,028 to 1,173 s each on 32 vCPUs (AMD EPYC, Intel Xeon).", "RPBE points that relax a cluster, with the search for lower states (first steps chosen on PET-MAD-S v1.6.0, corrected to them), in the DFT code (114 atoms): 1,613 s on 32 vCPUs (AMD EPYC).", "PBEsol points that relax a cluster, with the search for lower states (first steps chosen on PET-MAD-S v1.6.0, corrected to them), in the DFT code (114 atoms): 869 s on 32 vCPUs (AMD EPYC).", "r²SCAN+rVV10 single points of a cluster lifted off its slab, with the search for lower states, in the DFT code, 2 runs (6 atoms): 341 to 619 s each on 8 vCPUs (AMD EPYC).", "RPBE points that relax a cluster, with the search for lower states, in the DFT code (114 atoms): 1,655 s on 32 vCPUs (Intel Xeon).", "PBEsol points that relax a cluster, with the search for lower states, in the DFT code (114 atoms): 1,124 s on 32 vCPUs (Intel Xeon)."]}